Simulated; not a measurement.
{"material": "P6₃/mmc Tc(10-11) on Fd-3m MgAl₂O₄(111)", "family": "metals on semiconductors and insulators", "design": {"substrate": "MgAl2O4", "film": "Tc", "fit": 1}, "method": "One abrupt interface between two stoichiometric slabs in vacuum, at 0 K, with the film strained to the substrate. Each crystal was relaxed beforehand in r²SCAN+rVV10 in VASP. The learned potential PET-MAD ranked its faces and endings, and with D3 chose the arrangement, and but for a ferromagnet set the film's thinning and inner displacements and each slab's far face, which DFT holds as they are. r²SCAN+rVV10 in our DFT code (PAW, 480 eV, dipole correction) relaxed up to 6 Å on each side of the interface, and the same atoms of each slab alone, for up to three pairs of endings. The values are those of the pair with the highest work of separation less what its two cuts cost in the potential. Band edges are those of the unstrained bulk crystals in HSE06, plus any spin–orbit shift from r²SCAN in VASP, lined up by the atoms' potentials in each slab's middle, and followed to the interface along any field there.", "check_against_measurements": {"summary": "The barriers were compared with published measurements on 249 pairs, whatever face was measured and with a pair's two barriers related by its measured gap, and were 0.45 eV off for electrons and 0.53 for holes (root mean square), with the largest misses on wide gaps. Their differences between two substrates under one metal beat predicting none, though for electrons only narrowly without the gaps of over 5 eV, but those between two metals on one substrate didn't: they were 0.44 eV off against 0.38, though 70% of those measured at 0.2 eV or more had the right sign. The works were compared with those of 62 pairs, mostly from liquid drops on ceramics or glass and then raised by 28% (the median by which the solid metals' calculated surface energies exceed their liquids' measured surface tensions), and were 0.76 J/m² too high on average, most of all on nitrides, SiC and diamond, and their differences were worse than predicting none (1.04 against 0.54 J/m²). The dipole is unchecked. Where two metals' barriers were calculated to differ by 0.65 eV or more, the measured difference was typically a third of that, so a ranking of metals is the calculation's, and may not hold in real contacts. The 25 electron barriers that were calculated at 0.6 eV or less, with 1.5 eV or more for holes, were 0.5 eV too low on average. About a fifth of the library was added after this comparison: most of its magnets, ordered alloys and semimetals, every crystal of over 24 atoms, and those with Pr, Nd or a noble gas. Eleven electron barriers with those metals, seven of them Cr's, were then 0.77 eV off, or 0.43 without Cr on BN, which was 2.2 eV too low. Three more were stopped unfinished.", "properties": {"electron barrier": {"bar": "missed, with an error in a change of substrate of 0.63 eV, against a bar of 0.40 and 1.31 for predicting no change", "least_change_taken_as_resolved": "0.65 eV"}, "hole barrier": {"bar": "missed, with an error in a change of substrate of 0.80 eV, against a bar of 0.40 and 1.71 for predicting no change", "least_change_taken_as_resolved": "0.8 eV"}}, "failed": {"a barrier's change between two metals on one substrate": "an error of 0.44 eV, against a bar of 0.40 and 0.38 for predicting no change", "work of separation": "an error in a change of 1.04 J/m², against a bar of 0.45 and 0.54 for predicting no change"}}, "known_limit": "Against measurements of liquid metals on crystals with a gap, this method's works of separation did worse than predicting no change. They are those of ideal, clean faces, and can be many times the measured ones, above all on diamond, SiC and nitrides. Our DFT code often warns that a k-mesh, which is shifted off Γ, lacks the crystal's symmetry. For 107 bulk crystals with that warning, the HSE06 gaps were within 0.1 eV of VASP's. Its effect on the slabs is untested.", "warnings": ["Nothing tests whether the two crystals would react, or whether this interface could be grown. Other faces, endings or oxygen contents can give very different values."], "caution": "Some of these results are doubtful; see the notes after them.", "substrate": {"formula": "MgAl2O4", "space_group": "Fd-3m", "lattice_lengths_A": [8.062, 8.062, 8.062], "face": "(111)", "cells_in_the_ending": 2, "outer_planes_before_relaxing": "Al, Mg₂ at 0.6 Å, O₈ at 1.3 Å, Al₆ at 2.3 Å", "hse06_gap_eV": 7.27, "spin_orbit_coupling_included": false, "bare_ionisation_energy_eV": 5.28, "bare_electron_affinity_eV": -1.99}, "film": {"formula": "Tc", "space_group": "P6_3/mmc", "lattice_lengths_A": [2.733, 2.733, 4.377], "face": "(10-11)", "cells_in_the_ending": 1, "outer_planes_before_relaxing": "Tc, Tc at 0.3 Å, Tc at 2.1 Å, Tc at 2.4 Å", "bare_work_function_eV": 4.84}, "fit": "4 cells of Tc(10-11) on 2 of MgAl₂O₄(111), with [1-210] along [1-10], in 56.3 Å² and 160 atoms; the film is strained by +4.3% and −0.8% in the plane and −1.6% along its normal", "values": {"electron_barrier_eV": 3.1, "hole_barrier_eV": 4.17, "work_of_separation_J_per_m2": 2.56, "shortest_distance_across_A": 2.14, "interface_dipole_eV": 3.74}, "standard_errors": {"electron_barrier_eV": 0.22, "hole_barrier_eV": 0.22}, "definitions": {"electron_barrier_eV": "The substrate's conduction edge less the Fermi level.", "hole_barrier_eV": "The Fermi level less the substrate's valence edge.", "work_of_separation_J_per_m2": "The energy to part the interface into two relaxed slabs, with the film still strained.", "shortest_distance_across_A": "The shortest distance between an atom of the substrate and one of the film.", "interface_dipole_eV": "How far joining raises the film's levels against the substrate's, from where a common vacuum level puts them.", "standard_errors": "Rough allowances for tied endings, a field in a slab or charge in r²SCAN's bands. They aren't statistical, and leave out the method's own error."}, "search": ["the learned potential PET-MAD, with D3's dispersion, relaxed 32 placings, and has a work of separation of 2.85 J/m² for this one", "MgAl₂O₄(111) is made neutral by a partly filled outer plane, and ends, before relaxing and in 2 cells of its face, in Al, Mg₂ at 0.6 Å, O₈ at 1.3 Å, Al₆ at 2.3 Å", "Tc ends, before relaxing and in one cell of its face, in Tc, Tc at 0.3 Å, Tc at 2.1 Å, Tc at 2.4 Å"], "other_endings": [], "bonding": "shortest distance across 2.14 Å (Tc–O, the film's atom first); contacts within 1.17 times their covalent radii and 0.7 Å of both atoms' shortest: Tc–O 7.1 per nm² at 2.14–2.28 Å, Tc–Mg 10.7 per nm² at 2.68–2.98 Å, Tc–Al 7.1 per nm² at 2.69–2.75 Å", "structure": {"cell_A": [[-2.85, 4.937, 0.0], [-8.551, -4.937, 0.0], [0.0, 0.0, 43.2]], "symbols": "Al Mg Mg O O O O O O O O Al Al Al Al Al Al O O O O O O O O Mg Mg Al Al Mg Mg O O O O O O O O Al Al Al Al Al Al O O O O O O O O Mg Mg Al Al Mg Mg O O O O O O O O Al Al Al Al Al Al O O O O O O O O Mg Mg Al Al Mg Mg O O O O O O O O Al Al Al Al Al Al O O O O O O O O Mg Mg Al Tc Tc Tc Tc Tc Tc Tc Tc Tc Tc Tc Tc Tc Tc Tc Tc Tc Tc Tc Tc Tc Tc Tc Tc Tc Tc Tc Tc Tc Tc Tc Tc Tc Tc Tc Tc Tc Tc Tc Tc Tc Tc Tc Tc Tc Tc Tc Tc", "substrate_atoms": 112, "positions_from_the_learned_potential_A": [[-5.71, 3.28, 6.6], [-8.65, 1.59, 6.98], [-2.75, 1.71, 7.05], [-7.18, -2.41, 7.68], [-4.18, -2.41, 7.4], [-8.53, -0.07, 7.68], [-4.41, 2.51, 7.39], [-9.87, -2.41, 7.72], [-2.88, -0.14, 7.38], [-2.87, 4.93, 7.71], [-5.69, 0.01, 7.71], [-4.37, -0.79, 8.68], [-4.16, 4.18, 8.71], [-5.72, 1.55, 8.69], [-9.93, -0.8, 8.58], [-7.17, -0.85, 8.55], [-8.51, -3.26, 8.58], [-2.85, -1.64, 9.47], [-8.52, -1.63, 9.66], [-6.94, 0.78, 9.82], [-7.32, -4.22, 9.8], [-5.65, -1.46, 9.82], [-1.31, 0.7, 9.81], [-4.38, 0.76, 9.76], [-2.9, 3.45, 9.81], [-8.59, 1.62, 10.39], [-2.81, 1.67, 10.44], [-8.54, -4.93, 10.99], [-5.72, -0.01, 11.01], [-5.7, 3.29, 11.5], [-8.55, -1.65, 11.55], [-4.43, -0.73, 12.23], [-1.27, -0.73, 12.23], [-5.7, 1.47, 12.23], [-10.13, -0.73, 12.23], [-6.97, -0.73, 12.23], [-8.55, -3.47, 12.23], [-5.7, -3.29, 12.36], [-2.85, 1.65, 12.36], [-1.43, 0.82, 13.33], [-7.13, -4.11, 13.33], [-2.85, 3.29, 13.33], [-7.13, 0.82, 13.33], [-4.28, 0.82, 13.33], [-5.7, -1.65, 13.33], [-0.0, -0.0, 14.31], [-5.7, -0.0, 14.31], [-4.12, 2.38, 14.43], [-4.43, -2.56, 14.43], [-2.85, 0.18, 14.43], [-6.97, -2.56, 14.43], [-1.58, 2.38, 14.43], [-8.55, 0.18, 14.43], [-2.85, -1.65, 15.08], [-8.55, -1.65, 15.08], [-5.7, -3.29, 15.66], [-2.85, 1.65, 15.66], [-0.0, -0.0, 16.24], [-5.7, -0.0, 16.24], [-1.58, 0.91, 16.88], [-6.97, -4.03, 16.88], [-2.85, 3.11, 16.88], [-7.28, 0.91, 16.88], [-4.12, 0.91, 16.88], [-5.7, -1.82, 16.88], [-2.85, -1.65, 17.01], [-8.55, -1.65, 17.01], [-7.13, -2.47, 17.99], [-4.28, -2.47, 17.99], [-8.55, 0.0, 17.99], [-4.28, 2.47, 17.99], [-1.43, 2.47, 17.99], [-2.85, -0.0, 17.99], [-5.7, -3.29, 18.96], [-2.85, 1.65, 18.96], [-9.82, -0.91, 19.09], [-1.58, -0.91, 19.09], [-8.55, -3.11, 19.09], [-4.12, -0.91, 19.09], [-7.28, -0.91, 19.09], [-5.7, 1.82, 19.09], [-11.4, 0.0, 19.77], [-5.7, -0.0, 19.67], [-5.69, 3.3, 20.27], [-8.57, -1.66, 20.34], [-8.58, 1.63, 20.89], [-2.82, 1.66, 20.88], [-7.3, -2.38, 21.57], [-6.97, 2.56, 21.47], [-8.56, -0.19, 21.58], [-4.41, 2.58, 21.49], [-9.82, -2.38, 21.65], [-2.82, -0.17, 21.49], [-11.37, 0.02, 21.72], [-5.69, 0.0, 21.57], [-4.24, -0.82, 22.53], [-4.27, 4.11, 22.64], [-5.69, 1.68, 22.54], [-9.98, -0.79, 22.77], [-7.12, -0.82, 22.57], [-8.53, -3.31, 22.77], [-2.87, -1.66, 23.57], [-8.56, -1.65, 23.77], [-6.93, 0.73, 23.6], [-10.01, 0.8, 23.78], [-5.68, -1.43, 23.6], [-1.29, 0.68, 23.76], [-4.42, 0.74, 23.58], [-2.91, 3.48, 23.75], [-5.53, -3.19, 24.24], [-2.87, 1.63, 24.18], [-5.66, 0.02, 24.77], [-6.49, -2.11, 36.6], [-10.49, 0.52, 36.35], [-1.14, 0.97, 34.7], [-7.4, -2.64, 34.33], [-10.89, 0.28, 32.63], [-8.58, 1.62, 32.22], [-7.82, -2.88, 30.6], [-3.34, 4.65, 30.19], [-9.0, 1.39, 28.58], [-8.77, -3.48, 28.04], [-3.64, 4.48, 25.57], [-10.18, 0.7, 26.03], [-2.92, 1.59, 36.6], [-4.08, -0.72, 36.35], [-6.13, -0.26, 34.7], [-3.84, 1.06, 34.33], [-4.48, -0.95, 32.63], [-2.17, 0.38, 32.22], [-4.22, 0.85, 30.53], [-5.5, -1.52, 30.21], [-2.52, 0.12, 28.55], [-5.27, 0.24, 28.06], [-6.04, -1.83, 26.65], [-3.45, -0.47, 26.3], [-7.91, 0.35, 36.6], [-9.07, -1.95, 36.35], [-2.57, 3.44, 34.7], [-8.83, -0.17, 34.33], [-9.47, -2.19, 32.63], [-7.16, -0.85, 32.22], [-9.25, -0.41, 30.6], [-1.91, 2.18, 30.17], [-7.62, -1.11, 28.56], [-10.24, -0.92, 28.04], [-2.34, 1.94, 26.71], [-8.57, -1.66, 25.92], [-4.35, 4.06, 36.6], [-5.5, 1.75, 36.35], [-7.55, 2.21, 34.7], [-5.27, 3.53, 34.33], [-5.91, 1.51, 32.63], [-3.59, 2.85, 32.22], [-5.67, 3.3, 30.63], [-6.9, 0.92, 30.21], [-4.01, 2.69, 28.55], [-6.71, 2.71, 28.15], [-7.45, 0.63, 26.65], [-4.98, 2.18, 26.3]], "relaxed_positions_A": [[-5.71, 3.28, 6.6], [-8.65, 1.59, 6.98], [-2.75, 1.71, 7.05], [-7.18, -2.41, 7.68], [-4.18, -2.41, 7.4], [-8.53, -0.07, 7.68], [-4.41, 2.51, 7.39], [-9.87, -2.41, 7.72], [-2.88, -0.14, 7.38], [-2.87, 4.93, 7.71], [-5.69, 0.01, 7.71], [-4.37, -0.79, 8.68], [-4.16, 4.18, 8.71], [-5.72, 1.55, 8.69], [-9.93, -0.8, 8.58], [-7.17, -0.85, 8.55], [-8.51, -3.26, 8.58], [-2.85, -1.64, 9.47], [-8.52, -1.63, 9.66], [-6.94, 0.78, 9.82], [-7.32, -4.22, 9.8], [-5.65, -1.46, 9.82], [-1.31, 0.7, 9.81], [-4.38, 0.76, 9.76], [-2.9, 3.45, 9.81], [-8.59, 1.62, 10.39], [-2.81, 1.67, 10.44], [-8.54, -4.93, 10.99], [-5.72, -0.01, 11.01], [-5.7, 3.29, 11.5], [-8.55, -1.65, 11.55], [-4.43, -0.73, 12.23], [-1.27, -0.73, 12.23], [-5.7, 1.47, 12.23], [-10.13, -0.73, 12.23], [-6.97, -0.73, 12.23], [-8.55, -3.47, 12.23], [-5.7, -3.29, 12.36], [-2.85, 1.65, 12.36], [-1.43, 0.82, 13.33], [-7.13, -4.11, 13.33], [-2.85, 3.29, 13.33], [-7.13, 0.82, 13.33], [-4.28, 0.82, 13.33], [-5.7, -1.65, 13.33], [0.0, 0.0, 14.31], [-5.7, 0.0, 14.31], [-4.12, 2.38, 14.43], [-4.43, -2.56, 14.43], [-2.85, 0.18, 14.43], [-6.97, -2.56, 14.43], [-1.58, 2.38, 14.43], [-8.55, 0.18, 14.43], [-2.85, -1.65, 15.08], [-8.55, -1.65, 15.08], [-5.7, -3.29, 15.66], [-2.85, 1.65, 15.66], [0.0, 0.0, 16.24], [-5.7, 0.0, 16.24], [-1.58, 0.91, 16.88], [-6.97, -4.03, 16.88], [-2.85, 3.11, 16.88], [-7.28, 0.91, 16.88], [-4.12, 0.91, 16.88], [-5.7, -1.82, 16.88], [-2.85, -1.65, 17.01], [-8.55, -1.65, 17.01], [-7.13, -2.47, 17.99], [-4.28, -2.47, 17.99], [-8.55, 0.0, 17.99], [-4.28, 2.47, 17.99], [-1.43, 2.47, 17.99], [-2.85, 0.0, 17.99], [-5.7, -3.29, 18.96], [-2.85, 1.65, 18.96], [-9.82, -0.91, 19.09], [-1.58, -0.91, 19.09], [-8.55, -3.11, 19.09], [-4.12, -0.91, 19.09], [-7.28, -0.91, 19.09], [-5.7, 1.82, 19.09], [-11.4, 0.0, 19.75], [-5.7, 0.0, 19.67], [-5.69, 3.3, 20.27], [-8.57, -1.66, 20.33], [-8.57, 1.63, 20.89], [-2.82, 1.67, 20.88], [-7.3, -2.39, 21.59], [-6.97, 2.56, 21.49], [-8.57, -0.19, 21.59], [-4.41, 2.58, 21.5], [-9.82, -2.38, 21.67], [-2.82, -0.17, 21.5], [-11.36, 0.02, 21.72], [-5.69, 0.0, 21.59], [-4.24, -0.82, 22.55], [-4.28, 4.11, 22.62], [-5.68, 1.68, 22.55], [-9.98, -0.79, 22.78], [-7.11, -0.81, 22.58], [-8.53, -3.31, 22.78], [-2.86, -1.65, 23.59], [-8.56, -1.65, 23.8], [-6.93, 0.74, 23.63], [-10.04, 0.79, 23.82], [-5.68, -1.44, 23.63], [-1.3, 0.67, 23.75], [-4.41, 0.75, 23.6], [-2.93, 3.48, 23.76], [-5.56, -3.21, 24.27], [-2.85, 1.65, 24.2], [-5.66, 0.02, 24.78], [-6.52, -2.13, 36.62], [-10.52, 0.5, 36.37], [-1.17, 0.96, 34.72], [-7.44, -2.65, 34.35], [-10.93, 0.27, 32.65], [-8.61, 1.6, 32.24], [-7.87, -2.91, 30.62], [-3.32, 4.66, 30.22], [-8.98, 1.39, 28.65], [-8.7, -3.42, 28.07], [-3.68, 4.48, 25.51], [-10.23, 0.66, 26.09], [-2.96, 1.58, 36.62], [-4.11, -0.73, 36.37], [-6.16, -0.27, 34.72], [-3.87, 1.05, 34.35], [-4.51, -0.97, 32.65], [-2.2, 0.37, 32.24], [-4.21, 0.85, 30.57], [-5.47, -1.51, 30.26], [-2.53, 0.08, 28.58], [-5.26, 0.25, 28.15], [-6.02, -1.82, 26.71], [-3.42, -0.36, 26.32], [-7.95, 0.34, 36.62], [-9.1, -1.97, 36.37], [-2.6, 3.43, 34.72], [-8.86, -0.18, 34.35], [-9.5, -2.2, 32.65], [-7.19, -0.86, 32.24], [-9.3, -0.43, 30.63], [-1.92, 2.18, 30.24], [-7.6, -1.1, 28.63], [-10.16, -0.89, 28.08], [-2.32, 1.96, 26.81], [-8.47, -1.6, 25.94], [-4.38, 4.04, 36.62], [-5.54, 1.74, 36.37], [-7.59, 2.19, 34.72], [-5.3, 3.52, 34.35], [-5.94, 1.5, 32.65], [-3.63, 2.84, 32.24], [-5.69, 3.29, 30.66], [-6.89, 0.95, 30.26], [-4.04, 2.69, 28.58], [-6.7, 2.71, 28.11], [-7.42, 0.63, 26.71], [-4.86, 2.15, 26.32]], "largest_force_eV_per_A": 0.077}, "notes_on_the_results": {"warnings": ["The slab of MgAl₂O₄ carries a field, by which its levels are put 1.47 eV lower at the interface than in its middle. The values are less sure for that.", "Alone, the slab of MgAl₂O₄ has states deep in its gap, as a face that isn't fully reconstructed does. Its bare levels, the dipole and the work may therefore be far from a real surface's."]}, "run_times": ["structure search with the learned potential PET-MAD and D3 (160 atoms): 431 s on 16 vCPUs (AMD EPYC).", "r²SCAN+rVV10 potentials and edges of a bulk crystal in our DFT code (14 atoms): 4 s on 16 vCPUs (AMD EPYC).", "HSE06 band edges of a bulk crystal in our DFT code (14 atoms): 11 s on 16 vCPUs (Intel Xeon).", "r²SCAN+rVV10 relaxation of a slab in our DFT code, 3 runs (48 to 160 atoms): 154 to 1,116 s each on 16 vCPUs (AMD EPYC).", "r²SCAN+rVV10 single point of a slab in our DFT code, 3 runs (48 to 160 atoms): 44 to 528 s each on 16 vCPUs (AMD EPYC)."]}